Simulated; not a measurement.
{"series": "Zn at the Σ7 (321)[-111] symmetric tilt boundary of fcc metals", "what_changes": "the host", "about": "These values are gathered from the members' own records, and the series may have further members that aren't given here. A pair of members is compared in the methods that have both. The methods disagree on it if two put it in opposite orders, each by more than any stated margin, and it's otherwise too close to tell if one is within that margin. Signs are counted likewise. A percentage is null where the mean size is within the margin. Agreement between methods doesn't show that they're right.", "quantities": [{"quantity": "segregation energy, in eV: the guest's lowest form at the boundary less its lowest in the bulk, so negative where it's bound", "methods_and_checks": ["r²SCAN relaxations, from a learned potential's search, with the other methods as single points on those structures, scaled to their own lattices. They're at 0 K, with one guest in a small periodic cell. In our tests on 14 cases in metals, twice the area moved the lowest segregation energy by 0.04 eV on average (6% of the mean size, and at most 0.20 eV), and the change in the work of separation by 0.05 eV on average (5% of the mean size, and at most 0.39 eV). Harder searches on other potentials found a form over 0.05 eV lower, in the bulk or at the boundary, in none of 40 random cases, and on the faces in 1 of 40. This sort missed its lab check, of segregation energies in metals. Differences between guests' enthalpies in one metal were off by 0.43 eV, or 139% of their measured size. The median of three of our higher-energy boundaries stood for a polycrystal. Ours is the lowest site's energy at 0 K, while a measurement is made hot, and averages over many sites."], "members": [{"member": "Cu", "r²SCAN": -0.13, "PBEsol": -0.15, "RPBE": -0.13}, {"member": "Rh", "r²SCAN": -0.14, "PBEsol": -0.22, "RPBE": -0.14}, {"member": "Ir", "r²SCAN": -0.14, "PBEsol": -0.2, "RPBE": -0.17}], "agreement": {"margin": 0.05, "all methods": {"on_each_member's_sign": {"agree": 3, "disagree": 0}, "on_each_pair's_order": {"agree": 0, "disagree": 0, "too_close_to_tell": 3}}, "PBEsol against r²SCAN": {"on_each_member's_sign": {"agree": 3, "disagree": 0}, "on_each_pair's_order": {"agree": 0, "disagree": 0, "too_close_to_tell": 3}, "mean_difference": -0.0533, "mean_absolute_difference_as_percent_of_the_mean_size": 39.0, "mean_absolute_difference_in_changes_between_members_as_percent_of_their_mean_size": null}, "RPBE against r²SCAN": {"on_each_member's_sign": {"agree": 3, "disagree": 0}, "on_each_pair's_order": {"agree": 0, "disagree": 0, "too_close_to_tell": 3}, "mean_difference": -0.01, "mean_absolute_difference_as_percent_of_the_mean_size": 7.3, "mean_absolute_difference_in_changes_between_members_as_percent_of_their_mean_size": null}}}, {"quantity": "change in the ideal work of separation, in eV for each guest, when the boundary is parted into two free faces, with the guest in its lowest form on or just under either face", "methods_and_checks": ["r²SCAN relaxations, from a learned potential's search, with the other methods as single points on those structures, scaled to their own lattices. They're at 0 K, with one guest in a small periodic cell. In our tests on 14 cases in metals, twice the area moved the lowest segregation energy by 0.04 eV on average (6% of the mean size, and at most 0.20 eV), and the change in the work of separation by 0.05 eV on average (5% of the mean size, and at most 0.39 eV). Harder searches on other potentials found a form over 0.05 eV lower, in the bulk or at the boundary, in none of 40 random cases, and on the faces in 1 of 40. This sort passed its lab check, of the sign of a guest's effect on cohesion in metals. Most of those measurements are loose, and the size of the change is unchecked."], "members": [{"member": "Cu", "r²SCAN": -0.19, "PBEsol": -0.2, "RPBE": -0.15}, {"member": "Rh", "note": "In r²SCAN, on the faces, the cell without the guest is magnetic, which may be an artefact.", "r²SCAN": -0.77, "PBEsol": -0.91, "RPBE": -0.78}, {"member": "Ir", "r²SCAN": -1.38, "PBEsol": -1.5, "RPBE": -1.32}], "agreement": {"margin": 0.05, "all methods": {"on_each_member's_sign": {"agree": 3, "disagree": 0}, "on_each_pair's_order": {"agree": 3, "disagree": 0}}, "PBEsol against r²SCAN": {"on_each_member's_sign": {"agree": 3, "disagree": 0}, "on_each_pair's_order": {"agree": 3, "disagree": 0}, "mean_difference": -0.09, "mean_absolute_difference_as_percent_of_the_mean_size": 11.5, "mean_absolute_difference_in_changes_between_members_as_percent_of_their_mean_size": 10.9}, "RPBE against r²SCAN": {"on_each_member's_sign": {"agree": 3, "disagree": 0}, "on_each_pair's_order": {"agree": 3, "disagree": 0}, "mean_difference": 0.03, "mean_absolute_difference_as_percent_of_the_mean_size": 4.7, "mean_absolute_difference_in_changes_between_members_as_percent_of_their_mean_size": 5.9}}}]}